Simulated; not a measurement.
{"material": "Fm-3m YSb(100) on P4/nmm SrTiN₂(001)", "family": "metals on semiconductors and insulators", "design": {"substrate": "SrTiN2", "film": "YSb", "fit": 1}, "method": "One abrupt interface between two stoichiometric slabs in vacuum, at 0 K, with the film strained to the substrate. Indices are on the axes of each space group's standard setting. Each crystal was relaxed beforehand in r²SCAN+rVV10 in VASP. The learned potential PET-MAD ranked its faces and endings, and with D3 chose the arrangement, and but for magnetic metals and some other magnets set the film's thinning and inner displacements and each slab's far face, which DFT holds as they are. r²SCAN+rVV10 in our DFT code (PAW, 480 eV, dipole correction) relaxed up to 6 Å on each side of the interface, and the same atoms of each slab alone, for up to three pairs of endings. The values are those of the pair with the highest work of separation less the cost of its two cuts, which is the potential's less what the bare slabs gain in DFT. Band edges are those of the unstrained bulk crystals in HSE06, plus any spin–orbit shift from r²SCAN in VASP, lined up by the atoms' potentials in each slab's middle, and followed to the interface along any field there.", "check_against_measurements": {"summary": "The barriers were compared with published measurements on 249 pairs, whatever face was measured and with a pair's two barriers related by its measured gap, and were 0.45 eV off for electrons and 0.53 for holes (root mean square), with the largest misses on wide gaps. Their differences between two substrates under one metal beat predicting none, though for electrons only narrowly without the gaps of over 5 eV, but those between two metals on one substrate didn't: they were 0.44 eV off against 0.38, though 70% of those measured at 0.2 eV or more had the right sign. The works were compared with those of 62 pairs, mostly from liquid drops on ceramics or glass and then raised by 28% (the median by which the solid metals' calculated surface energies exceed their liquids' measured surface tensions), and were 0.76 J/m² too high on average, most of all on nitrides, SiC and diamond, and their differences were worse than predicting none (1.04 against 0.54 J/m²). The dipole is unchecked. Where two metals' barriers were calculated to differ by 0.65 eV or more, the measured difference was typically a third of that, so a ranking of metals is the calculation's, and may not hold in real contacts. The 25 electron barriers that were calculated at 0.6 eV or less, with 1.5 eV or more for holes, were 0.5 eV too low on average. About a fifth of the library was added after this comparison: most of its magnets, ordered alloys and semimetals, every crystal of over 24 atoms, and those with Pr, Nd or a noble gas. Eleven electron barriers with those metals, seven of them Cr's, were then 0.77 eV off, or 0.43 without Cr on BN, which was 2.2 eV too low. Three more were stopped unfinished.", "properties": {"electron barrier": {"bar": "missed, with an error in a change of substrate of 0.63 eV, against a bar of 0.40 and 1.31 for predicting no change", "least_change_taken_as_resolved": "0.65 eV"}, "hole barrier": {"bar": "missed, with an error in a change of substrate of 0.80 eV, against a bar of 0.40 and 1.71 for predicting no change", "least_change_taken_as_resolved": "0.8 eV"}}, "failed": {"a barrier's change between two metals on one substrate": "an error of 0.44 eV, against a bar of 0.40 and 0.38 for predicting no change", "work of separation": "an error in a change of 1.04 J/m², against a bar of 0.45 and 0.54 for predicting no change"}}, "known_limit": "Against measurements of liquid metals on crystals with a gap, this method's works of separation did worse than predicting no change. They are those of ideal, clean faces, and can be many times the measured ones, above all on diamond, SiC and nitrides.", "warnings": ["Nothing tests how far the two crystals would react in time, or whether this interface could be grown. Other faces, endings or oxygen contents can give very different values."], "caution": "Some of these results are doubtful; see the notes after them.", "substrate": {"formula": "SrTiN2", "space_group": "P4/nmm", "lattice_lengths_A": [3.877, 3.877, 7.692], "face": "(001)", "cells_in_the_ending": 1, "outer_planes_before_relaxing": "SrN, Ti at 1.9 Å, N₂ at 2.6 Å", "on_the_relaxed_bare_face": "each element's outermost atom lies at a depth of 0.0 Å for Sr, 0.1 Å for N and 1.9 Å for Ti", "hse06_gap_eV": 1.92, "r2scan_rvv10_gap_without_spin_orbit_coupling_eV": 1.15, "spin_orbit_coupling_included": true, "bare_ionisation_energy_eV": 3.2, "bare_electron_affinity_eV": 1.29}, "film": {"formula": "YSb", "space_group": "Fm-3m", "lattice_lengths_A": [6.192, 6.192, 6.192], "face": "(100)", "cells_in_the_ending": 1, "outer_planes_before_relaxing": "YSb, YSb at 3.1 Å", "on_the_relaxed_bare_face": "each element's outermost atom lies at a depth of 0.0 Å for Sb and 0.2 Å for Y", "note": "The lattice lengths are the unstrained crystal's, and the bare levels the strained film's.", "bare_work_function_eV": 4.08}, "fit": "4 cells of YSb(100) on 5 of SrTiN₂(001), with [01-1] along [120], in 75.2 Å² and 152 atoms; the film is strained by −1.0% and −1.0% in the plane and +0.4% along its normal", "values": {"electron_barrier_eV": 1.48, "hole_barrier_eV": 0.43, "work_of_separation_J_per_m2": 0.5, "shortest_distance_across_A": 3.36, "interface_dipole_eV": 1.31}, "standard_errors": {"electron_barrier_eV": 0.2, "hole_barrier_eV": 0.2, "interface_dipole_eV": 0.2}, "definitions": {"electron_barrier_eV": "The substrate's conduction edge less the Fermi level.", "hole_barrier_eV": "The Fermi level less the substrate's valence edge.", "work_of_separation_J_per_m2": "The energy to part the interface into two relaxed slabs, with the film still strained.", "shortest_distance_across_A": "The shortest distance between an atom of the substrate and one of the film.", "interface_dipole_eV": "How far joining raises the film's levels against the substrate's, from where a common vacuum level puts them.", "standard_errors": "Rough allowances for tied endings, a field in a slab, charge in r²SCAN's bands or a semimetal's gap on the k-mesh. They aren't statistical, and leave out the method's own error."}, "search": ["the learned potential PET-MAD, with D3's dispersion, relaxed 32 placings, and has a work of separation of 0.63 J/m² for this one", "SrTiN₂ ends, before relaxing and in one cell of its face, in SrN, Ti at 1.9 Å, N₂ at 2.6 Å", "YSb ends, before relaxing and in one cell of its face, in YSb, YSb at 3.1 Å"], "other_endings": [], "bonding": "shortest distance across 3.36 Å (Sb–Sr, the film's atom first); contacts within 1.17 times their covalent radii and 0.7 Å of both atoms' shortest: Sb–Sr 6.7 per nm² at 3.36–3.80 Å, Y–Sr 5.3 per nm² at 3.87 Å", "structure": {"cell_A": [[3.877, 7.754, 0.0], [-7.754, 3.877, 0.0], [0.0, 0.0, 48.0]], "symbols": "Sr N Ti N N Ti N Sr Sr N Ti N N Ti N Sr Sr N Ti N N Ti N Sr Sr N Ti N N Ti N Sr Sr N Ti N N Ti N Sr Sr N Ti N N Ti N Sr Sr N Ti N N Ti N Sr Sr N Ti N N Ti N Sr Sr N Ti N N Ti N Sr Sr N Ti N N Ti N Sr Sr N Ti N N Ti N Sr Sr N Ti N N Ti N Sr Sr N Ti N N Ti N Sr Sr N Ti N N Ti N Sr Sr N Ti N N Ti N Sr Y Sb Y Sb Y Sb Y Sb Y Sb Y Sb Y Sb Y Sb Y Sb Y Sb Y Sb Y Sb Y Sb Y Sb Y Sb Y Sb", "substrate_atoms": 120, "positions_from_the_learned_potential_A": [[-3.87, 5.82, 7.22], [-1.93, 3.88, 7.37], [-1.94, 3.88, 9.19], [-3.88, 3.88, 9.85], [-1.94, 5.82, 9.85], [-3.88, 5.82, 10.51], [-3.88, 5.82, 12.34], [-1.94, 3.88, 12.44], [-3.88, 5.82, 14.93], [-1.94, 3.88, 15.04], [-1.94, 3.88, 16.87], [-3.88, 3.88, 17.53], [-1.94, 5.82, 17.53], [-3.88, 5.82, 18.2], [-3.88, 5.82, 20.03], [-1.94, 3.88, 20.13], [-3.88, 5.82, 22.62], [-1.94, 3.88, 22.73], [-1.93, 3.89, 24.57], [-3.89, 3.89, 25.16], [-1.94, 5.82, 25.29], [-3.91, 5.81, 25.89], [-3.95, 5.75, 27.69], [-2.03, 3.93, 27.96], [-3.87, 9.7, 7.22], [-1.93, 7.75, 7.37], [-1.94, 7.76, 9.19], [-3.88, 7.76, 9.85], [-1.94, 9.7, 9.85], [-3.88, 9.69, 10.51], [-3.88, 9.69, 12.34], [-1.94, 7.75, 12.44], [-3.88, 9.69, 14.93], [-1.94, 7.75, 15.04], [-1.94, 7.75, 16.87], [-3.88, 7.75, 17.53], [-1.94, 9.69, 17.53], [-3.88, 9.69, 18.2], [-3.88, 9.69, 20.03], [-1.94, 7.75, 20.13], [-3.88, 9.69, 22.62], [-1.94, 7.75, 22.73], [-1.94, 7.74, 24.57], [-3.88, 7.74, 25.19], [-1.95, 9.69, 25.16], [-3.87, 9.67, 25.89], [-3.81, 9.62, 27.69], [-1.85, 7.7, 27.96], [0.01, 1.94, 7.22], [-5.81, 3.88, 7.37], [-5.81, 3.88, 9.19], [-0.0, 0.0, 9.85], [-5.82, 5.82, 9.85], [-0.0, 1.94, 10.51], [-0.0, 1.94, 12.34], [-5.82, 3.88, 12.44], [-0.0, 1.94, 14.93], [-5.82, 3.88, 15.04], [-5.82, 3.88, 16.87], [0.0, 0.0, 17.53], [-5.82, 5.82, 17.53], [-0.0, 1.94, 18.2], [-0.0, 1.94, 20.03], [-5.82, 3.88, 20.13], [-0.0, 1.94, 22.62], [-5.82, 3.88, 22.73], [-5.83, 3.88, 24.57], [-0.0, 0.0, 25.29], [-5.84, 5.82, 25.19], [-0.01, 1.97, 25.89], [-0.06, 2.02, 27.69], [-5.87, 3.78, 27.96], [0.01, 5.82, 7.22], [-5.81, 7.75, 7.37], [-5.81, 7.76, 9.19], [-0.0, 3.88, 9.85], [1.93, 5.82, 9.85], [-0.0, 5.82, 10.51], [-0.0, 5.82, 12.34], [1.94, 3.88, 12.44], [-0.0, 5.82, 14.93], [1.94, 3.88, 15.04], [1.94, 3.88, 16.87], [-0.0, 3.88, 17.53], [1.94, 5.82, 17.53], [-0.0, 5.82, 18.2], [-0.0, 5.82, 20.03], [1.94, 3.88, 20.13], [-0.0, 5.82, 22.62], [1.94, 3.88, 22.73], [1.94, 3.88, 24.56], [0.0, 3.9, 25.19], [1.96, 5.82, 25.19], [0.03, 5.83, 25.89], [0.08, 5.89, 27.69], [-5.81, 7.75, 28.0], [-3.87, 1.94, 7.22], [1.94, 7.75, 7.37], [1.94, 7.76, 9.19], [-0.0, 7.76, 9.85], [-1.94, 1.94, 9.85], [-3.88, 1.94, 10.51], [-0.0, 9.69, 12.34], [1.94, 7.75, 12.44], [-0.0, 9.69, 14.93], [1.94, 7.75, 15.04], [1.94, 7.75, 16.87], [-0.0, 7.75, 17.53], [-1.94, 1.94, 17.53], [-0.0, 9.69, 18.2], [-0.0, 9.69, 20.03], [1.94, 7.75, 20.13], [-0.0, 9.69, 22.62], [1.94, 7.75, 22.73], [1.95, 7.75, 24.57], [0.01, 7.75, 25.16], [-1.93, 1.95, 25.16], [-3.88, 1.94, 25.82], [-3.88, 1.95, 27.6], [1.99, 7.84, 27.95], [-0.0, 9.68, 40.52], [-2.91, 8.71, 40.78], [-2.91, 8.7, 37.61], [0.0, 9.68, 37.52], [0.0, 9.68, 34.41], [-2.9, 8.72, 34.54], [-2.92, 8.75, 31.58], [-0.0, 9.68, 31.04], [-1.94, 5.8, 40.52], [-4.85, 4.83, 40.78], [-4.84, 4.83, 37.61], [-1.94, 5.8, 37.52], [-1.94, 5.81, 34.42], [-4.84, 4.83, 34.54], [-4.81, 4.85, 31.58], [-1.94, 5.81, 31.2], [-3.88, 11.61, 40.52], [0.97, 6.77, 40.78], [0.97, 6.77, 37.61], [-3.88, 11.62, 37.52], [-3.88, 11.62, 34.42], [0.97, 6.78, 34.54], [0.94, 6.76, 31.58], [-3.87, 11.62, 31.2], [-5.82, 7.74, 40.52], [-0.97, 2.89, 40.78], [-0.97, 2.89, 37.61], [-5.81, 7.74, 37.52], [-5.81, 7.74, 34.46], [-0.98, 2.9, 34.54], [-0.95, 2.86, 31.58], [-5.81, 7.75, 31.34]], "relaxed_positions_A": [[-3.87, 5.82, 7.22], [-1.93, 3.88, 7.37], [-1.94, 3.88, 9.19], [-3.88, 3.88, 9.85], [-1.94, 5.82, 9.85], [-3.88, 5.82, 10.51], [-3.88, 5.82, 12.34], [-1.94, 3.88, 12.44], [-3.88, 5.82, 14.93], [-1.94, 3.88, 15.04], [-1.94, 3.88, 16.87], [-3.88, 3.88, 17.53], [-1.94, 5.82, 17.53], [-3.88, 5.82, 18.2], [-3.88, 5.82, 20.03], [-1.94, 3.88, 20.13], [-3.88, 5.82, 22.62], [-1.94, 3.88, 22.73], [-1.94, 3.89, 24.56], [-3.89, 3.89, 25.17], [-1.94, 5.82, 25.29], [-3.91, 5.8, 25.9], [-3.96, 5.74, 27.71], [-2.03, 3.93, 27.88], [-3.87, 9.7, 7.22], [-1.93, 7.75, 7.37], [-1.94, 7.76, 9.19], [-3.88, 7.76, 9.85], [-1.94, 9.7, 9.85], [-3.88, 9.69, 10.51], [-3.88, 9.69, 12.34], [-1.94, 7.75, 12.44], [-3.88, 9.69, 14.93], [-1.94, 7.75, 15.04], [-1.94, 7.75, 16.87], [-3.88, 7.75, 17.53], [-1.94, 9.69, 17.53], [-3.88, 9.69, 18.2], [-3.88, 9.69, 20.03], [-1.94, 7.75, 20.13], [-3.88, 9.69, 22.62], [-1.94, 7.75, 22.73], [-1.94, 7.74, 24.56], [-3.88, 7.74, 25.2], [-1.95, 9.68, 25.17], [-3.86, 9.66, 25.9], [-3.8, 9.61, 27.71], [-1.85, 7.7, 27.88], [0.01, 1.94, 7.22], [-5.81, 3.88, 7.37], [-5.81, 3.88, 9.19], [-0.0, 0.0, 9.85], [-5.82, 5.82, 9.85], [-0.0, 1.94, 10.51], [0.0, 1.94, 12.34], [-5.82, 3.88, 12.44], [0.0, 1.94, 14.93], [-5.82, 3.88, 15.04], [-5.82, 3.88, 16.87], [0.0, 0.0, 17.53], [-5.82, 5.82, 17.53], [0.0, 1.94, 18.2], [0.0, 1.94, 20.03], [-5.82, 3.88, 20.13], [0.0, 1.94, 22.62], [-5.82, 3.88, 22.73], [-5.83, 3.88, 24.56], [0.0, 0.0, 25.29], [-5.83, 5.82, 25.21], [-0.01, 1.97, 25.9], [-0.07, 2.03, 27.71], [-5.87, 3.79, 27.88], [0.01, 5.82, 7.22], [-5.81, 7.75, 7.37], [-5.81, 7.76, 9.19], [-0.0, 3.88, 9.85], [1.93, 5.82, 9.85], [-0.0, 5.82, 10.51], [0.0, 5.82, 12.34], [1.94, 3.88, 12.44], [0.0, 5.82, 14.93], [1.94, 3.88, 15.04], [1.94, 3.88, 16.87], [0.0, 3.88, 17.53], [1.94, 5.82, 17.53], [0.0, 5.82, 18.2], [0.0, 5.82, 20.03], [1.94, 3.88, 20.13], [0.0, 5.82, 22.62], [1.94, 3.88, 22.73], [1.94, 3.88, 24.56], [0.0, 3.9, 25.21], [1.96, 5.81, 25.21], [0.03, 5.83, 25.9], [0.09, 5.89, 27.71], [-5.81, 7.75, 27.94], [-3.87, 1.94, 7.22], [1.94, 7.75, 7.37], [1.94, 7.76, 9.19], [-0.0, 7.76, 9.85], [-1.94, 1.94, 9.85], [-3.88, 1.94, 10.51], [0.0, 9.69, 12.34], [1.94, 7.75, 12.44], [0.0, 9.69, 14.93], [1.94, 7.75, 15.04], [1.94, 7.75, 16.87], [0.0, 7.75, 17.53], [-1.94, 1.94, 17.53], [0.0, 9.69, 18.2], [0.0, 9.69, 20.03], [1.94, 7.75, 20.13], [0.0, 9.69, 22.62], [1.94, 7.75, 22.73], [1.95, 7.75, 24.56], [0.01, 7.74, 25.17], [-1.93, 1.95, 25.17], [-3.88, 1.94, 25.82], [-3.88, 1.94, 27.61], [2.0, 7.84, 27.88], [-0.0, 9.68, 40.47], [-2.91, 8.71, 40.74], [-2.9, 8.71, 37.56], [0.0, 9.68, 37.48], [0.0, 9.68, 34.37], [-2.9, 8.72, 34.46], [-2.93, 8.76, 31.44], [0.0, 9.68, 31.05], [-1.94, 5.81, 40.47], [-4.85, 4.84, 40.74], [-4.84, 4.83, 37.56], [-1.94, 5.81, 37.48], [-1.94, 5.81, 34.38], [-4.84, 4.83, 34.46], [-4.8, 4.87, 31.44], [-1.94, 5.81, 31.17], [-3.88, 11.62, 40.47], [0.97, 6.78, 40.74], [0.97, 6.77, 37.56], [-3.88, 11.62, 37.48], [-3.88, 11.62, 34.38], [0.97, 6.78, 34.45], [0.93, 6.75, 31.44], [-3.87, 11.62, 31.17], [-5.82, 7.74, 40.47], [-0.97, 2.9, 40.74], [-0.97, 2.9, 37.56], [-5.81, 7.75, 37.48], [-5.81, 7.75, 34.41], [-0.97, 2.9, 34.45], [-0.94, 2.86, 31.44], [-5.81, 7.75, 31.3]], "largest_force_eV_per_A": 0.032}, "notes_on_the_results": {"warnings": ["The Fermi level has reached r²SCAN's own valence band, whose carriers hold it back, so the barriers are less sure. The edges are read just behind the relaxed atoms.", "YSb has few states at its Fermi level, which its faces, strain or doping can therefore move, and it's calculated without spin–orbit coupling."]}, "run_times": ["structure search with the learned potential PET-MAD and D3 (152 atoms): 165 s on 16 vCPUs (AMD EPYC).", "r²SCAN+rVV10 potentials and edges of a bulk crystal in our DFT code (8 atoms): 14 s on 16 vCPUs (AMD EPYC).", "HSE06 band edges of a bulk crystal in our DFT code (8 atoms): 4 s on 16 vCPUs (AMD EPYC).", "r²SCAN+rVV10 relaxation of a slab in our DFT code, 3 runs (32 to 152 atoms): 19 to 348 s each on 16 vCPUs (AMD EPYC).", "r²SCAN+rVV10 single point of a slab in our DFT code, 2 runs (120 to 152 atoms): 132 to 611 s each on 60 vCPUs (AMD EPYC, Intel Xeon).", "r²SCAN+rVV10 single point of a slab in our DFT code (32 atoms): 34 s on 16 vCPUs (AMD EPYC)."]}